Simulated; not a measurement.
{"formula": "Na4Zr5O12", "space_group": "P-3m1", "property": "Bader charges", "method": {"name": "r²SCAN, with Bader's analysis of the density", "program": "our DFT code", "known_error": "In our tests on over 100 crystals, our DFT code's and VASP's mean charges of an element differed by 0.01 e in the median, and by about 0.3 e at most, in perchlorates, where our DFT code's match a calculation with all the electrons."}, "notes": ["Sites are numbered by element in the order of the structure's list, and are given only where an element's atoms differ by 0.05 e or more.", "A Bader charge is not an oxidation state: in a salt it's usually smaller, and in an alloy it also counts how the atoms share the space.", "Our own script averages the atoms' charges, and gives any maximum of the density on a bond between two like atoms of a non-metal or metalloid to those atoms.", "The remaining notes are on the crystal's structure and ground state.", "The gap in r²SCAN is typically 20 to 30% too narrow, by our tests."], "values": {"mean_charges_e": {"Na": 0.9, "Zr": 2.63, "O": -1.39}, "charges_of_unlike_sites_e": {"Zr1": 2.69, "Zr2": 2.59, "Zr3": 2.63}, "mean_basin_volumes_Å3": {"Na": 9.8, "Zr": 10.6, "O": 17.1}}, "structure": {"cell": {"a": 5.751, "c": 10.46}, "sites": [["Na", "2c", 0, 0, 0.2895], ["Na", "2d", "1/3", "2/3", 0.0817], ["Zr", "1a", 0, 0, 0], ["Zr", "2d", "1/3", "2/3", 0.4738], ["Zr", "2d", "1/3", "2/3", 0.7782], ["O", "6i", 0.165, 0.835, 0.8783], ["O", "6i", 0.4899, 0.5101, 0.6232]], "relaxed_in": "r²SCAN", "starting_structure": "a guess, made by putting other elements into another crystal's structure, and relaxing or resizing it with learned potentials"}, "ground_state": {"method": "r²SCAN", "program": "our DFT code", "energy_above_hull_meV_per_atom": 91, "magnetic_order": "none"}, "run_times": {"this_property": ["Our DFT code, r²SCAN single point with Bader charges (21 atoms, 196 k-points): 41 s on 4 vCPUs (Intel Xeon)."]}}